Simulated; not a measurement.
{"formula": "CaAgGa", "space_group": "Imm2", "property": "Bader charges", "method": {"name": "r²SCAN, with Bader's analysis of the density", "program": "our DFT code", "known_error": "In our tests on over 100 crystals, our DFT code's and VASP's mean charges of an element differed by 0.01 e in the median, and by about 0.3 e at most, in perchlorates, where our DFT code's match a calculation with all the electrons."}, "notes": ["A Bader charge is not an oxidation state: in a salt it's usually smaller, and in an alloy it also counts how the atoms share the space.", "Our own script averages the atoms' charges, and gives any maximum of the density on a bond between two like atoms of a non-metal or metalloid to those atoms.", "Electrons between the atoms, as in an electride, count as an atom's unless the density has a maximum there."], "caution": "The crystal's structure or ground state is in some doubt; see the notes after the results.", "structure": {"cell": {"a": 4.615, "b": 7.322, "c": 7.755}, "sites": [["Ca", "2a", 0, 0, 0], ["Ca", "2b", 0, 0.5, 0.1021], ["Ag", "4d", 0, 0.2011, 0.3888], ["Ga", "4d", 0, 0.3191, 0.7162]], "relaxed_in": "r²SCAN", "starting_structure": "a guess, made by putting other elements into another crystal's structure, and relaxing or resizing it with learned potentials"}, "values": {"mean_charges_e": {"Ca": 1.39, "Ag": -0.84, "Ga": -0.55}, "mean_basin_volumes_Å3": {"Ca": 14.6, "Ag": 26.8, "Ga": 24.1}}, "ground_state": {"method": "r²SCAN", "program": "our DFT code", "energy_above_hull_meV_per_atom": 0, "magnetic_order": "none"}, "notes_on_the_results": {"notes": ["The remaining notes are on the crystal's structure and ground state.", "Learned potentials relaxed some other structures of this formula and put them higher, and DFT didn't calculate them, so one may still be lower."]}, "run_times": {"this_property": ["Our DFT code, r²SCAN single point with Bader charges (6 atoms, 768 k-points): 27 s on 4 vCPUs (AMD EPYC)."]}}